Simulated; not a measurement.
{"material": "Cmcm Pd₃S(001) on Fd-3m La₂Hf₂O₇(110)", "family": "metals on semiconductors and insulators", "design": {"substrate": "La2Hf2O7", "film": "Pd3S", "fit": 1}, "method": "One abrupt interface between two stoichiometric slabs in vacuum, at 0 K, with the film strained to the substrate. Indices are on the axes of each space group's standard setting. Each crystal was relaxed beforehand in r²SCAN+rVV10 in VASP. The learned potential PET-MAD ranked its faces and endings, and with D3 chose the arrangement, and but for magnetic metals and some other magnets set the film's thinning and inner displacements and each slab's far face, which DFT holds as they are. r²SCAN+rVV10 in our DFT code (PAW, 480 eV, dipole correction) relaxed up to 6 Å on each side of the interface, and the same atoms of each slab alone, for up to three pairs of endings. The values are those of the pair with the highest work of separation less the cost of its two cuts, which is the potential's less what the bare slabs gain in DFT. That pair's bare film is then compared, by its shape, with a table, made once beforehand, of the substrates that this library's calculations relaxed for the same cut of its face. Here the most like of them lies clearly above the lowest in a cell that tiles this one, of those with no more paired anions. So the film is also started from that lowest slab, strained to fit, and relaxed and run in the same way as the search's. It ends 0.14 J/m² lower, so the work of separation, the film's bare levels and the dipole are that film's. Band edges are those of the unstrained bulk crystals in HSE06, plus any spin–orbit shift, lined up by the atoms' potentials in each slab's middle, and followed to the interface along any field there. The spin–orbit shifts of La₂Hf₂O₇ are from r²SCAN in VASP.", "check_against_measurements": {"summary": "The barriers were compared with published measurements on 249 pairs, whatever face was measured and with a pair's two barriers related by its measured gap, and were 0.45 eV off for electrons and 0.53 for holes (root mean square), with the largest misses on wide gaps. Their differences between two substrates under one metal beat predicting none, though for electrons only narrowly without the gaps of over 5 eV, but those between two metals on one substrate didn't: they were 0.44 eV off against 0.38, though 70% of those measured at 0.2 eV or more had the right sign. The works were compared with those of 62 pairs, mostly from liquid drops on ceramics or glass and then raised by 28% (the median by which the solid metals' calculated surface energies exceed their liquids' measured surface tensions), and were 0.76 J/m² too high on average, most of all on nitrides, SiC and diamond, and their differences were worse than predicting none (1.04 against 0.54 J/m²). The dipole is unchecked. Where two metals' barriers were calculated to differ by 0.65 eV or more, the measured difference was typically a third of that, so a ranking of metals is the calculation's, and may not hold in real contacts. The 25 electron barriers that were calculated at 0.6 eV or less, with 1.5 eV or more for holes, were 0.5 eV too low on average. About a fifth of the library was added after this comparison: most of its magnets, ordered alloys and semimetals, every crystal of over 24 atoms, and those with Pr, Nd or a noble gas. Eleven electron barriers with those metals, seven of them Cr's, were then 0.77 eV off, or 0.43 without Cr on BN, which was 2.2 eV too low. Three more were stopped unfinished.", "properties": {"electron barrier": {"bar": "missed, with an error in a change of substrate of 0.63 eV, against a bar of 0.40 and 1.31 for predicting no change", "least_change_taken_as_resolved": "0.65 eV"}, "hole barrier": {"bar": "missed, with an error in a change of substrate of 0.80 eV, against a bar of 0.40 and 1.71 for predicting no change", "least_change_taken_as_resolved": "0.8 eV"}}, "failed": {"a barrier's change between two metals on one substrate": "an error of 0.44 eV, against a bar of 0.40 and 0.38 for predicting no change", "work of separation": "an error in a change of 1.04 J/m², against a bar of 0.45 and 0.54 for predicting no change"}}, "known_limit": "Against measurements of liquid metals on crystals with a gap, this method's works of separation did worse than predicting no change. They are those of ideal, clean faces, and can be many times the measured ones, above all on diamond, SiC and nitrides. Our DFT code often warns that a k-mesh, which is shifted off Γ, lacks the crystal's symmetry. For 107 bulk crystals with that warning, the HSE06 gaps were within 0.1 eV of VASP's. Its effect on the slabs is untested.", "warnings": ["Nothing tests how far the two crystals would react in time, or whether this interface could be grown. Other faces, endings or oxygen contents can give very different values."], "caution": "Some of these results are doubtful; see the notes after them.", "substrate": {"formula": "La2Hf2O7", "space_group": "Fd-3m", "lattice_lengths_A": [10.736, 10.736, 10.736], "face": "(110)", "cells_in_the_ending": 1, "outer_planes_before_relaxing": "O₂, LaHf at 0.3 Å, O₂ at 0.7 Å, La₂Hf₂O₆ at 2.2 Å (the cut goes through a plane of O₄, and leaves it partly filled, with O₂)", "on_the_relaxed_bare_face": "each element's outermost atom lies at a depth of 0.0 Å for O, 0.2 Å for La and 0.3 Å for Hf", "hse06_gap_eV": 5.9, "r2scan_rvv10_gap_without_spin_orbit_coupling_eV": 4.76, "spin_orbit_coupling_included": true, "bare_ionisation_energy_eV": 6.66, "bare_electron_affinity_eV": 0.76}, "film": {"formula": "Pd3S", "space_group": "Cmcm", "lattice_lengths_A": [7.367, 5.358, 6.299], "face": "(001)", "cells_in_the_ending": 1, "outer_planes_before_relaxing": "Pd, Pd₂S at 1.6 Å", "on_the_relaxed_bare_face": "each element's outermost atom lies at a depth of 0.0 Å for S and 0.4 Å for Pd", "note": "The lattice lengths are the unstrained crystal's, and the bare levels the strained film's.", "bare_work_function_eV": 5.24}, "fit": "4 cells of Pd₃S(001) on 1 of La₂Hf₂O₇(110), with [100] along [1-10], in 81.5 Å² and 174 atoms; the film is strained by +3.1% and +0.2% in the plane and −3.7% along its normal", "values": {"electron_barrier_eV": 2.96, "hole_barrier_eV": 2.95, "work_of_separation_J_per_m2": 0.71, "shortest_distance_across_A": 2.1, "interface_dipole_eV": 1.52}, "standard_errors": {}, "definitions": {"electron_barrier_eV": "The substrate's conduction edge less the Fermi level.", "hole_barrier_eV": "The Fermi level less the substrate's valence edge.", "work_of_separation_J_per_m2": "The energy to part the interface into two relaxed slabs, with the film still strained.", "shortest_distance_across_A": "The shortest distance between an atom of the substrate and one of the film.", "interface_dipole_eV": "How far joining raises the film's levels against the substrate's, from where a common vacuum level puts them."}, "search": ["the learned potential PET-MAD, with D3's dispersion, relaxed 32 placings of 2 pairs of endings, and has a work of separation of 0.74 J/m² for this one, against its own bare slabs", "La₂Hf₂O₇ ends, before relaxing and in one cell of its face, in O₂, LaHf at 0.3 Å, O₂ at 0.7 Å, La₂Hf₂O₆ at 2.2 Å (the cut goes through a plane of O₄, and leaves it partly filled, with O₂)", "Pd₃S ends, before relaxing and in one cell of its face, in Pd, Pd₂S at 1.6 Å"], "other_endings": ["with Pd₃S ending in Pd₂S, Pd at 1.6 Å, the search's own cells rank 0.22 J/m² behind in the same DFT, and that pair was taken no further"], "bonding": "shortest distance across 2.10 Å (Pd–O, the film's atom first); contacts within 1.17 times their covalent radii and 0.7 Å of both atoms' shortest: Pd–O 3.7 per nm² at 2.10–2.21 Å, Pd–La 2.5 per nm² at 3.32–3.62 Å, S–La 1.2 per nm² at 3.52 Å", "structure": {"cell_A": [[7.592, 0.0, 0.0], [0.0, 10.736, 0.0], [0.0, 0.0, 44.8]], "symbols": "O O La Hf O O La La Hf Hf O O O O O O O O O O La La Hf Hf O O O O La La Hf Hf O O O O O O O O O O La La Hf Hf O O O O La La Hf Hf O O O O O O O O O O La La Hf Hf O O O O La La Hf Hf O O O O O O O O O O La La Hf Hf O O O O La La Hf Hf O O O O O O O O La Hf O O Pd Pd S Pd Pd Pd S Pd Pd Pd S Pd Pd Pd S Pd Pd Pd S Pd Pd Pd S Pd Pd Pd S Pd Pd Pd S Pd Pd Pd S Pd Pd Pd S Pd Pd Pd S Pd Pd Pd S Pd Pd Pd S Pd Pd Pd S Pd Pd Pd S Pd Pd Pd S Pd", "substrate_atoms": 110, "positions_from_the_learned_potential_A": [[5.9, 8.11, 6.69], [1.69, 8.11, 6.69], [3.79, 9.57, 6.9], [7.59, 9.23, 7.03], [1.48, 0.01, 7.25], [6.12, 0.01, 7.24], [1.92, 6.7, 8.66], [5.67, 6.7, 8.66], [1.8, 1.2, 8.85], [5.79, 1.2, 8.85], [3.79, 8.3, 8.71], [0.0, 5.51, 8.79], [0.0, 2.12, 8.78], [3.8, 0.72, 8.52], [0.0, 8.55, 8.84], [3.8, 5.18, 8.77], [1.58, 10.7, 10.35], [2.26, 2.7, 10.21], [5.34, 2.7, 10.21], [6.01, 10.7, 10.35], [7.59, 4.04, 10.51], [3.8, 9.26, 10.75], [7.59, 9.32, 10.74], [3.79, 4.1, 10.54], [6.01, 8.07, 11.02], [5.35, 5.36, 11.04], [2.24, 5.36, 11.03], [1.58, 8.07, 11.02], [5.69, 1.34, 12.56], [1.9, 1.34, 12.56], [5.69, 6.71, 12.56], [1.9, 6.71, 12.56], [7.59, 2.68, 12.56], [3.8, 10.74, 12.56], [3.8, 7.57, 12.56], [0.0, 5.85, 12.56], [3.8, 3.16, 12.56], [0.0, 10.26, 12.56], [5.35, 5.37, 14.12], [6.03, 8.05, 14.12], [1.56, 8.05, 14.12], [2.24, 5.37, 14.12], [3.8, 9.39, 14.46], [0.0, 4.03, 14.46], [3.8, 4.03, 14.46], [0.0, 9.39, 14.46], [2.24, 2.68, 14.8], [1.56, 10.74, 14.8], [6.03, 10.74, 14.8], [5.35, 2.68, 14.8], [1.9, 6.71, 16.35], [5.69, 6.71, 16.35], [1.9, 1.34, 16.35], [5.69, 1.34, 16.35], [3.8, 8.05, 16.35], [0.0, 5.37, 16.35], [0.0, 2.2, 16.35], [3.8, 0.48, 16.35], [0.0, 8.53, 16.35], [3.8, 4.89, 16.35], [1.56, 0.0, 17.91], [2.24, 2.68, 17.91], [5.35, 2.68, 17.91], [6.03, 0.0, 17.91], [0.0, 4.03, 18.25], [3.8, 9.39, 18.25], [0.0, 9.39, 18.25], [3.8, 4.03, 18.25], [6.03, 8.05, 18.59], [5.35, 5.37, 18.59], [2.24, 5.37, 18.59], [1.56, 8.05, 18.59], [5.66, 1.42, 20.12], [1.92, 1.41, 20.15], [5.71, 6.67, 20.14], [1.89, 6.67, 20.14], [7.59, 2.71, 20.18], [3.8, 0.02, 20.14], [3.8, 7.57, 20.14], [0.0, 5.86, 20.1], [3.8, 3.17, 20.17], [0.01, 10.27, 20.15], [5.36, 5.34, 21.67], [6.04, 8.06, 21.66], [1.56, 8.05, 21.69], [2.24, 5.35, 21.67], [3.81, 9.23, 21.93], [0.0, 4.03, 22.23], [3.79, 4.1, 22.19], [0.0, 9.34, 21.98], [2.24, 2.72, 22.48], [1.61, 10.72, 22.38], [5.97, 10.71, 22.36], [5.35, 2.71, 22.46], [1.96, 6.69, 23.98], [5.68, 6.69, 24.04], [1.8, 1.23, 23.88], [5.76, 1.24, 23.83], [3.85, 8.28, 23.97], [0.03, 5.49, 23.92], [7.58, 2.14, 23.97], [3.8, 0.89, 24.27], [7.55, 8.58, 23.89], [3.8, 5.16, 23.93], [1.48, 10.7, 25.41], [6.1, 10.68, 25.39], [3.77, 9.66, 25.86], [0.0, 9.24, 25.75], [5.99, 7.95, 26.09], [1.73, 8.07, 25.88], [4.25, 9.23, 37.78], [7.18, 9.23, 37.78], [5.72, 7.48, 38.11], [1.92, 8.54, 36.48], [7.2, 7.78, 34.96], [4.22, 7.79, 34.95], [5.72, 9.55, 34.93], [1.91, 8.6, 33.43], [4.25, 9.39, 31.95], [7.18, 9.41, 31.93], [5.73, 7.6, 31.89], [1.94, 8.55, 30.54], [7.09, 7.99, 29.29], [4.19, 7.81, 29.03], [5.58, 9.64, 28.87], [1.75, 8.68, 27.87], [4.25, 3.86, 37.78], [7.18, 3.86, 37.78], [5.72, 2.11, 38.11], [1.92, 3.17, 36.48], [7.2, 2.42, 34.96], [4.22, 2.42, 34.95], [5.72, 4.18, 34.93], [1.91, 3.23, 33.43], [4.21, 4.01, 31.95], [7.22, 4.03, 31.88], [5.72, 2.29, 31.92], [1.96, 3.25, 30.32], [7.17, 2.61, 28.9], [4.25, 2.47, 28.65], [5.7, 4.36, 28.56], [1.75, 3.46, 27.33], [0.45, 6.54, 37.78], [3.39, 6.54, 37.78], [1.92, 4.79, 38.11], [5.71, 5.86, 36.48], [3.41, 5.1, 34.96], [0.43, 5.1, 34.95], [1.92, 6.87, 34.93], [5.71, 5.91, 33.43], [0.39, 6.68, 31.96], [3.42, 6.69, 32.02], [1.93, 4.92, 31.92], [5.64, 5.84, 30.38], [3.44, 5.09, 28.78], [0.4, 5.26, 28.98], [2.01, 6.8, 29.03], [5.85, 6.28, 27.38], [0.45, 1.17, 37.78], [3.39, 1.18, 37.78], [1.92, 10.16, 38.11], [5.71, 0.49, 36.48], [3.41, 10.47, 34.96], [0.43, 10.47, 34.95], [1.92, 1.5, 34.93], [5.71, 0.54, 33.43], [0.43, 1.36, 31.89], [3.41, 1.35, 31.91], [1.92, 10.35, 31.95], [5.69, 0.63, 30.37], [3.36, 10.58, 29.02], [0.53, 10.7, 29.16], [1.97, 1.67, 28.64], [5.99, 0.6, 27.47]], "relaxed_positions_A": [[5.9, 8.11, 6.69], [1.69, 8.11, 6.69], [3.79, 9.57, 6.9], [7.59, 9.23, 7.03], [1.48, 0.01, 7.25], [6.12, 0.01, 7.24], [1.92, 6.7, 8.66], [5.67, 6.7, 8.66], [1.8, 1.2, 8.85], [5.79, 1.2, 8.85], [3.79, 8.3, 8.71], [0.0, 5.51, 8.79], [0.0, 2.12, 8.78], [3.8, 0.72, 8.52], [0.0, 8.55, 8.84], [3.8, 5.18, 8.77], [1.58, 10.7, 10.35], [2.26, 2.7, 10.21], [5.34, 2.7, 10.21], [6.01, 10.7, 10.35], [7.59, 4.04, 10.51], [3.8, 9.26, 10.75], [7.59, 9.32, 10.74], [3.79, 4.1, 10.54], [6.01, 8.07, 11.02], [5.35, 5.36, 11.04], [2.24, 5.36, 11.03], [1.58, 8.07, 11.02], [5.69, 1.34, 12.56], [1.9, 1.34, 12.56], [5.69, 6.71, 12.56], [1.9, 6.71, 12.56], [7.59, 2.68, 12.56], [3.8, 10.74, 12.56], [3.8, 7.57, 12.56], [0.0, 5.85, 12.56], [3.8, 3.16, 12.56], [0.0, 10.26, 12.56], [5.35, 5.37, 14.12], [6.03, 8.05, 14.12], [1.56, 8.05, 14.12], [2.24, 5.37, 14.12], [3.8, 9.39, 14.46], [0.0, 4.03, 14.46], [3.8, 4.03, 14.46], [0.0, 9.39, 14.46], [2.24, 2.68, 14.8], [1.56, 10.74, 14.8], [6.03, 10.74, 14.8], [5.35, 2.68, 14.8], [1.9, 6.71, 16.35], [5.69, 6.71, 16.35], [1.9, 1.34, 16.35], [5.69, 1.34, 16.35], [3.8, 8.05, 16.35], [0.0, 5.37, 16.35], [0.0, 2.2, 16.35], [3.8, 0.48, 16.35], [0.0, 8.53, 16.35], [3.8, 4.89, 16.35], [1.56, 0.0, 17.91], [2.24, 2.68, 17.91], [5.35, 2.68, 17.91], [6.03, 0.0, 17.91], [0.0, 4.03, 18.25], [3.8, 9.39, 18.25], [0.0, 9.39, 18.25], [3.8, 4.03, 18.25], [6.03, 8.05, 18.59], [5.35, 5.37, 18.59], [2.24, 5.37, 18.59], [1.56, 8.05, 18.59], [5.67, 1.42, 20.13], [1.92, 1.42, 20.15], [5.7, 6.66, 20.14], [1.88, 6.67, 20.14], [7.59, 2.72, 20.19], [3.8, 0.02, 20.14], [3.79, 7.56, 20.15], [-0.0, 5.87, 20.11], [3.79, 3.18, 20.18], [-0.0, 10.28, 20.16], [5.36, 5.34, 21.68], [6.04, 8.05, 21.67], [1.55, 8.04, 21.69], [2.22, 5.34, 21.67], [3.8, 9.24, 21.93], [0.01, 4.01, 22.24], [3.78, 4.1, 22.19], [-0.0, 9.33, 21.98], [2.23, 2.7, 22.49], [1.6, 10.7, 22.38], [5.97, 10.7, 22.37], [5.34, 2.7, 22.46], [1.94, 6.7, 23.99], [5.67, 6.68, 24.0], [1.8, 1.21, 23.88], [5.75, 1.24, 23.83], [3.84, 8.28, 23.98], [0.02, 5.49, 23.93], [7.57, 2.12, 23.98], [3.79, 0.86, 24.27], [7.55, 8.56, 23.89], [3.78, 5.15, 23.94], [1.46, 10.67, 25.41], [6.1, 10.67, 25.39], [3.78, 9.63, 25.86], [-0.01, 9.22, 25.74], [5.96, 7.96, 26.08], [1.71, 8.04, 25.92], [4.27, 9.19, 37.84], [7.21, 9.19, 37.83], [5.74, 7.44, 38.17], [1.94, 8.5, 36.54], [7.23, 7.75, 35.01], [4.25, 7.75, 35.01], [5.74, 9.51, 34.99], [1.94, 8.56, 33.49], [4.26, 9.41, 31.97], [7.22, 9.45, 31.93], [5.74, 7.59, 31.98], [1.98, 8.58, 30.56], [7.07, 8.05, 29.36], [4.24, 7.86, 28.99], [5.65, 9.73, 28.84], [1.7, 8.74, 27.91], [4.27, 3.82, 37.84], [7.21, 3.82, 37.83], [5.74, 2.07, 38.17], [1.94, 3.14, 36.54], [7.23, 2.38, 35.01], [4.25, 2.38, 35.01], [5.74, 4.15, 34.99], [1.94, 3.19, 33.49], [4.24, 4.03, 31.98], [7.24, 4.06, 31.88], [5.75, 2.27, 31.99], [2.03, 3.25, 30.38], [7.17, 2.68, 29.11], [4.32, 2.49, 28.7], [5.73, 4.41, 28.64], [1.71, 3.45, 27.46], [0.48, 6.51, 37.84], [3.41, 6.51, 37.83], [1.95, 4.76, 38.17], [5.74, 5.82, 36.54], [3.43, 5.06, 35.01], [0.45, 5.06, 35.01], [1.95, 6.83, 34.99], [5.73, 5.87, 33.49], [0.42, 6.73, 31.98], [3.44, 6.7, 32.04], [1.93, 4.9, 31.98], [5.65, 5.89, 30.43], [3.47, 5.11, 28.8], [0.43, 5.36, 29.01], [2.1, 6.85, 29.06], [5.87, 6.28, 27.4], [0.48, 1.14, 37.84], [3.41, 1.14, 37.83], [1.95, 10.12, 38.17], [5.74, 0.45, 36.54], [3.43, 10.43, 35.01], [0.45, 10.43, 35.01], [1.95, 1.46, 34.99], [5.73, 0.51, 33.49], [0.45, 1.39, 31.92], [3.44, 1.36, 31.97], [1.93, 10.33, 32.02], [5.69, 0.62, 30.43], [3.43, 10.57, 29.02], [0.55, 10.79, 29.25], [2.1, 1.67, 28.71], [6.12, 0.72, 27.46]], "largest_force_eV_per_A": 0.073}, "notes_on_the_results": {"warnings": ["La₂Hf₂O₇'s bare levels, and so the dipole, are those of its partly filled plane, and may be far from a real surface's. So may the line-up, where the crystals hardly bond.", "Alone, the slab of Pd₃S has rearranged, moving an atom of Pd by 2.4 Å. Its bare levels are that slab's, and the work is measured against it.", "The joined cell is the search's own, and wasn't started again from the lower bare film, so it may not be the lowest. A lower one would have a higher work, and could have another line-up and dipole.", "The comparison with measurements had each search's own bare slabs and joined cell, so it doesn't test a work that is found this way."]}, "run_times": ["structure search with the learned potential PET-MAD and D3 (174 atoms): 335 s on 16 vCPUs (Intel Xeon).", "r²SCAN+rVV10 potentials and edges of a bulk crystal in our DFT code (22 atoms): 9 s on 16 vCPUs (AMD EPYC).", "HSE06 band edges of a bulk crystal in our DFT code (22 atoms): 20 s on 60 vCPUs (AMD EPYC).", "r²SCAN+rVV10 relaxation of a slab in our DFT code, 5 runs (64 to 174 atoms): 60 to 1,439 s each on 16 vCPUs (AMD EPYC, Intel Xeon).", "r²SCAN+rVV10 single point of a slab in our DFT code, 5 runs (64 to 174 atoms): 65 to 680 s each on 16 vCPUs (AMD EPYC, Intel Xeon).", "r²SCAN+rVV10 relaxation of the film that starts from the table's slab in our DFT code (64 atoms): 198 s on 16 vCPUs (Intel Xeon).", "r²SCAN+rVV10 single point of the film that starts from the table's slab in our DFT code (64 atoms): 216 s on 16 vCPUs (Intel Xeon).", "HSE06 band edges of La₂Hf₂O₇, at listed points and over the zone, in our DFT code (22 atoms): 41 s on 16 vCPUs (AMD EPYC)."]}